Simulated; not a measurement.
{"material": "Cmcm Fe₃Al₂Si₄(001) on P2₁/m ZrSe₃(101)", "family": "metals on semiconductors and insulators", "design": {"substrate": "ZrSe3", "film": "Fe3Al2Si4", "fit": 1}, "method": "One abrupt interface between two stoichiometric slabs in vacuum, at 0 K, with the film strained to the substrate. Indices are on the axes of each space group's standard setting. Each crystal was relaxed beforehand in r²SCAN+rVV10 in VASP. The learned potential PET-MAD ranked its faces and endings, and with D3 chose the arrangement, and but for magnetic metals and some other magnets set the film's thinning and inner displacements and each slab's far face, which DFT holds as they are. r²SCAN+rVV10 in our DFT code (PAW, 480 eV, dipole correction) relaxed up to 6 Å on each side of the interface, and the same atoms of each slab alone, for up to three pairs of endings. The values are those of the pair with the highest work of separation less the cost of its two cuts, which is the potential's less what the bare slabs gain in DFT. Band edges are those of the unstrained bulk crystals in HSE06, plus any spin–orbit shift from r²SCAN in VASP, lined up by the atoms' potentials in each slab's middle, and followed to the interface along any field there.", "check_against_measurements": {"summary": "The barriers were compared with published measurements on 249 pairs, whatever face was measured and with a pair's two barriers related by its measured gap, and were 0.45 eV off for electrons and 0.53 for holes (root mean square), with the largest misses on wide gaps. Their differences between two substrates under one metal beat predicting none, though for electrons only narrowly without the gaps of over 5 eV, but those between two metals on one substrate didn't: they were 0.44 eV off against 0.38, though 70% of those measured at 0.2 eV or more had the right sign. The works were compared with those of 62 pairs, mostly from liquid drops on ceramics or glass and then raised by 28% (the median by which the solid metals' calculated surface energies exceed their liquids' measured surface tensions), and were 0.76 J/m² too high on average, most of all on nitrides, SiC and diamond, and their differences were worse than predicting none (1.04 against 0.54 J/m²). The dipole is unchecked. Where two metals' barriers were calculated to differ by 0.65 eV or more, the measured difference was typically a third of that, so a ranking of metals is the calculation's, and may not hold in real contacts. The 25 electron barriers that were calculated at 0.6 eV or less, with 1.5 eV or more for holes, were 0.5 eV too low on average. About a fifth of the library was added after this comparison: most of its magnets, ordered alloys and semimetals, every crystal of over 24 atoms, and those with Pr, Nd or a noble gas. Eleven electron barriers with those metals, seven of them Cr's, were then 0.77 eV off, or 0.43 without Cr on BN, which was 2.2 eV too low. Three more were stopped unfinished.", "properties": {"electron barrier": {"bar": "missed, with an error in a change of substrate of 0.63 eV, against a bar of 0.40 and 1.31 for predicting no change", "least_change_taken_as_resolved": "0.65 eV"}, "hole barrier": {"bar": "missed, with an error in a change of substrate of 0.80 eV, against a bar of 0.40 and 1.71 for predicting no change", "least_change_taken_as_resolved": "0.8 eV"}}, "failed": {"a barrier's change between two metals on one substrate": "an error of 0.44 eV, against a bar of 0.40 and 0.38 for predicting no change", "work of separation": "an error in a change of 1.04 J/m², against a bar of 0.45 and 0.54 for predicting no change"}}, "known_limit": "Against measurements of liquid metals on crystals with a gap, this method's works of separation did worse than predicting no change. They are those of ideal, clean faces, and can be many times the measured ones, above all on diamond, SiC and nitrides.", "warnings": ["Nothing tests how far the two crystals would react in time, or whether this interface could be grown. Other faces, endings or oxygen contents can give very different values."], "caution": "Some of these results are doubtful; see the notes after them.", "substrate": {"formula": "ZrSe3", "space_group": "P2_1/m", "lattice_lengths_A": [5.418, 3.761, 9.544], "face": "(101)", "cells_in_the_ending": 1, "outer_planes_before_relaxing": "Se₂, ZrSe at 1.4 Å, ZrSe at 1.9 Å", "on_the_relaxed_bare_face": "each element's outermost atom lies at a depth of 0.0 Å for Se and 1.5 Å for Zr", "hse06_gap_eV": 0.95, "r2scan_rvv10_gap_without_spin_orbit_coupling_eV": 0.56, "spin_orbit_coupling_included": true, "bare_ionisation_energy_eV": 5.53, "bare_electron_affinity_eV": 4.59}, "film": {"formula": "Fe3Al2Si4", "space_group": "Cmcm", "lattice_lengths_A": [3.621, 12.104, 9.961], "face": "(001)", "cells_in_the_ending": 1, "outer_planes_before_relaxing": "FeAl, FeSi₂ at 1.4 Å, FeAl at 2.7 Å", "on_the_relaxed_bare_face": "each element's outermost atom lies at a depth of 0.0 Å for Al, 0.5 Å for Fe and 1.1 Å for Si", "note": "The lattice lengths are the unstrained crystal's, and the bare levels the strained film's.", "bare_work_function_eV": 4.13}, "fit": "2 cells of Fe₃Al₂Si₄(001) on 1 of ZrSe₃(101), with [100] along [010], in 43.5 Å² and 94 atoms; the film is strained by +3.9% and −4.4% in the plane and −0.1% along its normal", "values": {"electron_barrier_eV": 0.74, "hole_barrier_eV": 0.21, "work_of_separation_J_per_m2": 1.9, "shortest_distance_across_A": 2.3, "interface_dipole_eV": -1.19}, "standard_errors": {"electron_barrier_eV": 0.2, "hole_barrier_eV": 0.2, "interface_dipole_eV": 0.2}, "definitions": {"electron_barrier_eV": "The substrate's conduction edge less the Fermi level.", "hole_barrier_eV": "The Fermi level less the substrate's valence edge.", "work_of_separation_J_per_m2": "The energy to part the interface into two relaxed slabs, with the film still strained.", "shortest_distance_across_A": "The shortest distance between an atom of the substrate and one of the film.", "interface_dipole_eV": "How far joining raises the film's levels against the substrate's, from where a common vacuum level puts them.", "standard_errors": "Rough allowances for tied endings, a field in a slab, charge in r²SCAN's bands or a semimetal's gap on the k-mesh. They aren't statistical, and leave out the method's own error."}, "search": ["the learned potential PET-MAD, with D3's dispersion, relaxed 96 placings of 6 pairs of endings, and has a work of separation of 2.03 J/m² for this one", "ZrSe₃ ends, before relaxing and in one cell of its face, in Se₂, ZrSe at 1.4 Å, ZrSe at 1.9 Å", "Fe₃Al₂Si₄ ends, before relaxing and in one cell of its face, in FeAl, FeSi₂ at 1.4 Å, FeAl at 2.7 Å"], "other_endings": ["in the same DFT with ZrSe₃ ending in Se, ZrSe at 1.9 Å (the cut goes through a plane of Se₂, and leaves it partly filled, with Se), which ranks 0.49 J/m² behind: electron barrier 0.22 eV, hole barrier 0.72 eV, dipole −0.56 eV and work of separation 1.46 J/m², with a bare ionisation energy of 5.42 eV for ZrSe₃ and Fe–Se nearest across (its joined cell's furthest atom, of Se, moved 2.70 Å; less sure, for charge in r²SCAN's own bands, a rearranged joined cell and the start of a reaction or of mixing)", "in the same DFT with Fe₃Al₂Si₄ ending in Si, FeAl at 1.0 Å, FeSi₂ at 2.4 Å (the cut goes through a plane of Si₂, and leaves it partly filled, with Si), which ranks 0.75 J/m² behind: electron barrier 0.78 eV, hole barrier 0.17 eV, dipole −0.21 eV and work of separation 1.35 J/m², with a bare work function of 5.15 eV for Fe₃Al₂Si₄ and Si–Se nearest across (its joined cell's furthest atom, of Se, moved 1.24 Å; less sure, for charge in r²SCAN's own bands, a rearranged joined cell and the start of a reaction or of mixing)"], "bonding": "shortest distance across 2.30 Å (Fe–Se, the film's atom first); contacts within 1.17 times their covalent radii and 0.7 Å of both atoms' shortest: Fe–Se 11.5 per nm² at 2.30–2.67 Å, Al–Se 11.5 per nm² at 2.42–2.81 Å", "structure": {"cell_A": [[3.761, 0.0, 0.0], [0.0, 11.568, 0.0], [0.0, 0.0, 50.4]], "symbols": "Se Se Zr Se Se Zr Se Se Se Se Zr Se Se Zr Se Se Se Se Zr Se Se Zr Se Se Se Se Zr Se Se Zr Se Se Se Se Zr Se Se Zr Se Se Si Si Al Fe Fe Si Si Fe Al Si Si Al Fe Fe Si Si Fe Al Si Si Al Fe Fe Si Si Fe Al Si Si Al Fe Fe Si Si Fe Al Si Si Al Fe Fe Si Si Fe Al Si Si Al Fe Fe Si Si Fe Al", "substrate_atoms": 40, "positions_from_the_learned_potential_A": [[0.94, 5.72, 7.11], [2.82, 8.68, 7.36], [0.94, 10.08, 8.65], [2.82, 0.55, 8.36], [0.94, 4.29, 8.97], [2.82, 6.31, 9.01], [0.94, 7.87, 10.26], [2.83, 11.0, 10.43], [0.94, 2.51, 11.61], [2.82, 5.49, 11.84], [0.94, 7.11, 12.99], [2.82, 9.13, 13.0], [0.94, 1.1, 13.5], [2.82, 3.13, 13.51], [0.94, 4.75, 14.65], [2.82, 7.73, 14.89], [0.94, 10.96, 16.04], [2.82, 2.37, 16.28], [0.94, 4.0, 17.42], [2.82, 6.02, 17.43], [0.94, 9.56, 17.93], [2.82, 0.01, 17.94], [0.94, 1.64, 19.08], [2.82, 4.62, 19.33], [0.94, 7.84, 20.47], [2.82, 10.82, 20.71], [0.94, 0.88, 21.86], [2.82, 2.9, 21.87], [0.94, 6.44, 22.36], [2.82, 8.47, 22.37], [0.94, 10.09, 23.49], [2.82, 1.46, 23.78], [0.94, 4.58, 25.09], [2.82, 7.79, 25.16], [0.94, 9.54, 26.24], [2.82, 11.45, 26.08], [0.95, 3.74, 28.41], [2.82, 5.34, 26.7], [0.94, 7.03, 27.74], [2.82, 9.93, 28.49], [0.94, 0.03, 43.24], [2.83, 9.55, 43.29], [0.95, 8.08, 42.47], [2.83, 11.48, 42.11], [2.83, 9.18, 40.89], [0.95, 10.38, 40.94], [0.95, 1.16, 40.86], [2.83, 11.54, 39.69], [0.95, 8.17, 39.54], [2.83, 9.54, 38.53], [0.95, 11.23, 38.36], [2.83, 1.04, 37.36], [0.95, 9.23, 37.2], [0.94, 0.02, 35.97], [2.83, 10.32, 35.97], [2.83, 8.03, 35.97], [0.95, 9.22, 34.77], [2.83, 1.07, 34.57], [0.95, 11.23, 33.65], [2.83, 9.54, 33.44], [0.95, 8.17, 32.45], [2.82, 11.55, 32.35], [2.83, 9.22, 31.04], [0.95, 10.51, 31.15], [0.95, 1.22, 30.85], [2.83, 0.07, 30.02], [0.95, 8.31, 29.77], [2.82, 5.81, 43.24], [0.95, 3.77, 43.29], [2.83, 2.3, 42.47], [0.95, 5.7, 42.11], [0.95, 3.39, 40.89], [2.83, 4.59, 40.94], [2.83, 6.94, 40.86], [0.95, 5.75, 39.69], [2.83, 2.39, 39.54], [0.95, 3.76, 38.53], [2.83, 5.44, 38.36], [0.95, 6.82, 37.36], [2.83, 3.45, 37.2], [2.83, 5.8, 35.97], [0.95, 4.54, 35.97], [0.95, 2.24, 35.97], [2.83, 3.47, 34.72], [0.95, 6.8, 34.59], [2.82, 5.46, 33.56], [0.95, 3.78, 33.37], [2.83, 2.39, 32.35], [0.94, 5.79, 32.23], [0.95, 3.46, 30.97], [2.83, 4.7, 30.94], [2.83, 6.99, 30.99], [0.97, 5.75, 29.77], [2.83, 2.34, 29.51]], "relaxed_positions_A": [[0.94, 5.72, 7.11], [2.82, 8.68, 7.36], [0.94, 10.08, 8.65], [2.82, 0.55, 8.36], [0.94, 4.29, 8.97], [2.82, 6.31, 9.01], [0.94, 7.87, 10.26], [2.83, 11.0, 10.43], [0.94, 2.51, 11.61], [2.82, 5.49, 11.84], [0.94, 7.11, 12.99], [2.82, 9.13, 13.0], [0.94, 1.1, 13.5], [2.82, 3.13, 13.51], [0.94, 4.75, 14.65], [2.82, 7.73, 14.89], [0.94, 10.96, 16.04], [2.82, 2.37, 16.28], [0.94, 4.0, 17.42], [2.82, 6.02, 17.43], [0.94, 9.56, 17.93], [2.82, 0.01, 17.94], [0.94, 1.64, 19.08], [2.82, 4.62, 19.33], [0.94, 7.84, 20.47], [2.82, 10.82, 20.71], [0.94, 0.88, 21.86], [2.82, 2.9, 21.87], [0.94, 6.44, 22.36], [2.82, 8.47, 22.37], [0.94, 10.08, 23.52], [2.82, 1.49, 23.79], [0.94, 4.5, 25.07], [2.82, 7.78, 25.17], [0.94, 9.52, 26.28], [2.82, 11.39, 26.13], [0.94, 3.71, 28.52], [2.82, 5.4, 26.56], [0.94, 6.96, 27.81], [2.82, 9.95, 28.56], [0.94, -0.05, 43.37], [2.82, 9.47, 43.42], [0.94, 8.01, 42.6], [2.82, 11.41, 42.24], [2.82, 9.1, 41.03], [0.95, 10.3, 41.08], [0.94, 1.08, 40.99], [2.82, 11.46, 39.83], [0.94, 8.09, 39.67], [2.82, 9.46, 38.66], [0.94, 11.15, 38.5], [2.82, 0.96, 37.49], [0.94, 9.16, 37.34], [0.94, -0.06, 36.11], [2.82, 10.24, 36.11], [2.82, 7.95, 36.11], [0.94, 9.17, 34.88], [2.82, 1.02, 34.66], [0.94, 11.17, 33.75], [2.82, 9.51, 33.55], [0.94, 8.14, 32.55], [2.82, 11.49, 32.47], [2.82, 9.19, 31.12], [0.94, 10.51, 31.22], [0.94, 1.2, 30.85], [2.82, 0.03, 30.15], [0.94, 8.28, 29.83], [2.82, 5.74, 43.37], [0.94, 3.69, 43.42], [2.82, 2.22, 42.6], [0.94, 5.62, 42.24], [0.94, 3.31, 41.03], [2.83, 4.52, 41.08], [2.82, 6.86, 40.99], [0.94, 5.67, 39.83], [2.82, 2.31, 39.67], [0.94, 3.68, 38.66], [2.82, 5.36, 38.5], [0.94, 6.74, 37.49], [2.82, 3.37, 37.34], [2.82, 5.72, 36.11], [0.94, 4.46, 36.11], [0.94, 2.16, 36.11], [2.82, 3.42, 34.83], [0.94, 6.75, 34.7], [2.82, 5.39, 33.66], [0.94, 3.72, 33.46], [2.82, 2.33, 32.39], [0.94, 5.74, 32.34], [0.94, 3.45, 31.04], [2.82, 4.68, 31.01], [2.82, 6.96, 31.09], [0.95, 5.73, 29.89], [2.82, 2.26, 29.45]], "largest_force_eV_per_A": 0.047}, "notes_on_the_results": {"warnings": ["The Fermi level has reached r²SCAN's own valence band, whose carriers hold it back, so the barriers are less sure. The edges are read just behind the relaxed atoms.", "The joined cell has rearranged, moving an atom of Se in ZrSe₃ by 1.8 Å, and another search could end elsewhere.", "The crystals have begun to react or mix, and the values include that. These atoms have lost at least half of their shortest bonds to their own crystal, and are bonded to the other: 1 Se of ZrSe₃ (from Se to Fe)."]}, "run_times": ["structure search with the learned potential PET-MAD and D3 (94 atoms): 379 s on 16 vCPUs (AMD EPYC).", "r²SCAN+rVV10 potentials and edges of a bulk crystal in our DFT code (8 atoms): 10 s on 16 vCPUs (AMD EPYC).", "HSE06 band edges of a bulk crystal in our DFT code (8 atoms): 9 s on 16 vCPUs (AMD EPYC).", "r²SCAN+rVV10 relaxation of a slab in our DFT code, 7 runs (40 to 94 atoms): 74 to 464 s each on 16 vCPUs (Intel Xeon).", "r²SCAN+rVV10 single point of a slab in our DFT code, 7 runs (40 to 94 atoms): 55 to 466 s each on 16 vCPUs (AMD EPYC, Intel Xeon)."]}